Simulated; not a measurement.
{"material": "amorphous Ge₃₂Sb₂₀S₄₈", "family": "chalcogenide glasses", "design": {"Ge": 32, "As": 0, "Sb": 20, "Si": 0, "Ga": 0, "chalcogens": {"S": 100}}, "nominal_atomic_percent": {"Ge": 32, "Sb": 20, "S": 48.0}, "method": "One small cell of this glass, which a learned potential quenched from the melt. r²SCAN-D3 in the DFT code relaxed the atoms without spin, in a cell whose volume the potential had set, and HSE06 was run on the result. A gap lies between a cell's highest filled and lowest empty levels at Γ. The gap without tail states leaves about four orbitals per hundred atoms out of each band. The formation energy is from the elements' crystals, with no correction. The quench is many orders of magnitude faster than any real melt's, and the glass has no hydrogen or pores, so a deposited film may be denser or lighter. This composition may crystallise or unmix when it is really melted. In tests r²SCAN-D3 lowered the potential's resting cells by 20 to 75 meV/atom, so the potential's structures are approximate.", "check_against_measurements": "None of these values has been checked against measurements.", "atoms_in_the_cell": {"Ge": 25, "S": 38, "Sb": 16}, "shows_crystalline_order": false, "formation_energy_ev_per_atom": -0.141, "r2scan_gap_ev": 0.689, "r2scan_gap_without_tail_states_ev": 1.338, "hse06_gap_ev": 0.963, "hse06_gap_without_tail_states_ev": 1.691, "relaxation": {"converged": true, "steps": 13, "energy_change_ev": -1.985, "largest_force_left_ev_per_angstrom": 0.049}, "structure_from_the_learned_potential": {"cubic_cell_side_angstrom": 12.84, "positions_angstrom": {"Ge": [[10.622, 5.564, 9.353], [0.863, 0.612, 5.179], [1.335, 8.54, 12.761], [7.416, 1.146, 1.978], [12.758, 2.777, 2.168], [2.94, 4.706, 0.928], [12.153, 10.638, 9.677], [6.147, 3.519, 12.629], [1.65, 10.672, 6.859], [6.84, 2.895, 7.328], [5.921, 4.806, 5.981], [4.067, 7.378, 3.052], [5.12, 3.954, 10.298], [9.756, 12.039, 2.133], [0.327, 6.248, 12.204], [10.41, 8.358, 6.884], [1.469, 9.649, 10.535], [11.81, 8.331, 2.759], [3.674, 2.439, 4.05], [5.506, 0.929, 8.15], [3.628, 8.723, 0.917], [3.904, 12.205, 6.803], [3.361, 10.946, 3.574], [11.288, 3.19, 9.811], [11.26, 12.329, 11.366]], "S": [[7.368, 5.78, 4.584], [8.578, 11.208, 5.846], [2.486, 5.457, 11.731], [6.01, 1.31, 0.255], [2.782, 8.913, 4.304], [7.483, 11.843, 2.505], [12.638, 6.627, 9.751], [12.837, 9.705, 1.297], [1.07, 2.897, 4.229], [10.166, 6.058, 7.211], [4.161, 10.847, 1.482], [5.018, 11.684, 4.877], [9.646, 11.295, 12.673], [1.653, 12.327, 3.279], [8.955, 2.181, 6.907], [0.175, 11.951, 8.06], [9.085, 5.195, 1.83], [7.081, 12.672, 9.325], [4.232, 1.865, 9.77], [9.593, 8.825, 2.72], [2.953, 1.383, 6.163], [4.946, 9.705, 8.5], [12.814, 0.082, 0.013], [5.108, 6.437, 7.312], [1.965, 6.04, 2.478], [4.823, 8.291, 11.878], [10.374, 9.422, 8.879], [10.032, 1.321, 10.49], [0.85, 6.062, 6.257], [2.154, 2.566, 1.068], [7.229, 3.903, 9.32], [6.805, 2.435, 3.693], [2.776, 11.445, 10.912], [12.252, 3.466, 11.841], [9.617, 1.487, 1.638], [10.268, 7.702, 12.194], [5.125, 4.804, 1.368], [3.922, 4.485, 5.054]], "Sb": [[10.783, 11.787, 4.845], [9.251, 0.108, 8.229], [8.551, 9.008, 0.498], [12.135, 4.235, 5.851], [2.63, 8.63, 8.347], [7.993, 8.788, 5.671], [12.364, 9.384, 5.279], [8.812, 3.877, 3.953], [5.071, 10.584, 11.012], [0.396, 2.733, 8.108], [12.243, 5.67, 2.021], [8.85, 3.96, 12.584], [1.631, 5.344, 8.499], [6.799, 7.917, 8.231], [1.201, 1.781, 11.583], [8.607, 6.372, 10.932]]}}, "structure_relaxed_by_dft": {"cubic_cell_side_angstrom": 12.84, "positions_angstrom": {"Ge": [[10.625, 5.617, 9.32], [0.949, 0.418, 5.656], [1.435, 8.505, 12.764], [7.125, 0.928, 1.956], [12.691, 2.738, 2.196], [2.983, 4.547, 0.798], [12.244, 10.581, 9.887], [6.018, 3.381, 12.423], [1.53, 11.206, 7.123], [7.076, 2.88, 7.474], [6.134, 4.823, 6.136], [3.955, 7.36, 3.021], [4.972, 3.705, 10.082], [9.484, 11.865, 2.138], [0.624, 6.256, 12.094], [10.402, 8.73, 6.905], [1.584, 9.577, 10.553], [12.134, 8.076, 2.914], [3.594, 2.64, 4.236], [5.774, 0.799, 8.011], [3.652, 8.857, 0.949], [3.978, 12.372, 6.802], [3.186, 10.999, 3.592], [10.956, 3.091, 9.54], [11.14, 11.989, 11.556]], "S": [[7.555, 5.645, 4.639], [8.668, 11.67, 5.631], [2.595, 5.208, 11.541], [5.79, 1.185, 0.227], [2.799, 8.905, 4.298], [7.22, 11.597, 2.44], [12.728, 6.703, 9.841], [12.736, 9.524, 1.178], [1.007, 3.102, 4.249], [10.105, 6.478, 7.271], [3.743, 11.059, 1.446], [4.899, 11.783, 4.795], [9.407, 11.022, 12.736], [1.374, 12.332, 3.559], [9.152, 2.239, 6.898], [0.233, 12.286, 8.686], [8.993, 5.052, 1.66], [7.344, 12.221, 8.844], [4.542, 1.41, 9.767], [9.857, 8.591, 2.924], [2.957, 1.544, 6.287], [4.864, 9.884, 8.531], [12.697, 12.833, 0.089], [5.468, 6.572, 7.456], [1.961, 5.901, 2.255], [4.999, 8.594, 11.98], [10.317, 9.76, 8.955], [10.076, 0.817, 10.559], [0.842, 6.285, 6.235], [1.957, 2.479, 1.029], [7.281, 3.81, 9.485], [6.619, 2.337, 3.635], [2.724, 11.514, 10.903], [12.065, 3.502, 11.612], [9.316, 1.308, 1.624], [10.442, 7.549, 12.2], [5.105, 4.616, 1.321], [4.028, 4.625, 5.418]], "Sb": [[10.97, 12.014, 4.625], [9.564, 12.831, 8.042], [8.799, 8.591, 0.745], [12.233, 4.364, 5.714], [2.589, 8.838, 8.163], [8.043, 9.246, 5.717], [12.416, 9.718, 5.412], [8.748, 3.643, 3.718], [5.03, 10.845, 10.999], [0.355, 2.887, 8.004], [12.27, 5.499, 1.59], [8.709, 3.786, 12.367], [1.68, 5.504, 8.418], [6.927, 8.333, 8.352], [0.904, 1.778, 11.546], [8.622, 6.366, 10.97]]}}, "run_times": ["a learned potential's quench at 0.5 K/ps in LAMMPS, 4 melts to a run, 4 runs (400 atoms): 4,886 to 8,945 s each on 4 vCPUs (AMD EPYC, Intel Xeon).", "a learned potential's quench of 6 small cells in LAMMPS (81 atoms): 319 s on 4 vCPUs (AMD EPYC).", "r²SCAN-D3 relaxation, 6 runs (79 to 81 atoms): 89 to 298 s each on 16 vCPUs (AMD EPYC, Intel Xeon).", "r²SCAN-D3 single point, 6 runs (79 to 81 atoms): 9 to 14 s each on 16 vCPUs (AMD EPYC).", "HSE06 single point, 6 runs (79 to 81 atoms): 21 to 55 s each on 16 vCPUs (AMD EPYC, Intel Xeon)."]}